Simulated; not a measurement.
{"property": "nucleation of a metal on a surface: a small cluster, flat against heaped", "metal": "Mn", "atoms": 2, "substrate": "bare RuAl(110)", "series": ["Mn clusters on bare RuAl(110), by the number of atoms", "Clusters of 2 atoms on bare RuAl(110), by the metal", "Clusters of 2 Mn atoms, by the substrate"], "slab": "The slab was cut from the bulk crystal, with 4 atomic layers. The lowest 2 are held at the bulk's places. Its cell has 64 atoms. In r²SCAN+rVV10 this slab is slightly lower with weak magnetic moments, which may be an artefact of the functional.", "method": "Plane-wave PAW DFT, with a dipole correction, a 3×3 k-mesh and 0.15 eV of Gaussian smearing, from which the energies are extrapolated to none. PBEsol (cutoff 420 eV) chose the structures. r²SCAN+rVV10 (510 eV) and RPBE (420 eV) relaxed those again wherever they give a value, with no wider search. All are on r²SCAN+rVV10's lattice. In the DFT code each final energy had a search for lower electronic states with collinear spins, which doesn't try every magnetic order. There is no spin–orbit, zero-point or thermal term, and no vibrations were calculated. The free atom is in each method's lowest state, which needn't be the real atom's.", "search": "The learned potentials PET-MAD-S v1.6.0 and PET-OMat-S v1.0.0 (with D3) and a third one relaxed 350 random, grown and altered starts, and any that split or came within 4.3 Å of its periodic image was dropped. PBEsol at 420 eV on a 2×2 k-mesh shifted off Γ began to relax 8 of their low structures, and went on with 3, of which 1 had the full settings. A potential also chose some of the relaxations' steps, but every structure here ends on DFT's own forces (at most 0.06 eV/Å, or 0.08 in the other relaxed methods).", "definitions": "A cluster is heaped if an atom sits on top of others, or stands over 1.2 Å above one and clearly further from the slab, so an upright one counts. Any other is called flat, and can be tilted, puckered or even three-dimensional. Either may be a saddle. One under which a bond of the slab has parted counts apart, as reacted. Reactions, alloying and defects weren't searched for. But for their difference, the energies are of the lower of flat and heaped, and a positive binding is a gain.", "known_errors": "This method missed our own marks against measurements. In r²SCAN+rVV10, dimers' binding on metals had a median error of 47% (0.09 eV; always guessing the measured median gives 34%), too strong in 6 of 14, with the right sign in 10 of 11 changes over 0.1 eV. Lone atoms' binding, nearly all on metals, had a median error of 26% (0.53 eV; always guessing the measured median gives 15%), too strong in 21 of 26, with the right sign in 48 of 62 changes over 0.1 eV. Whether the flat cluster of six is the lower gave the observed wetting in 50 of 59 pairs, and wrongly said 'wets' in 9 and 'does not wet' in 0, while guessing that metals alone are wetted gets 50. No nitride, silica or passivated face was among these. A search of twice the effort from another seed, on 25 random pairs of this sort, ended over 0.1 eV lower for 8 of 129 structures and as much higher for 1 (by at most 1.2 eV, or 11% of that one's binding against free atoms). It found 6 forms that the first hadn't, and missed 3. With a denser mesh (and a metal one layer thicker) or a wider sheet, the binding per atom of 12 clusters of four against free atoms moved by at most 0.09 eV (2%). Heaped less flat moved by at most 0.11 eV (10% of its mean size), but for one case whose new search missed the lowest heap, by 2.0 eV.", "doubts": ["Some of these results are doubtful; see the notes after them."], "energies_eV": {"binding per atom, against lone adatoms": {"PBEsol": 0.06, "r²SCAN+rVV10": 0.12, "RPBE": 0.07}, "binding of the last atom, against a lone adatom": {"PBEsol": 0.12, "r²SCAN+rVV10": 0.23, "RPBE": 0.13}, "binding per atom, against free atoms": {"PBEsol": 3.95, "r²SCAN+rVV10": 3.61, "RPBE": 3.03}}, "agreement_on_the_sign": {"binding per atom, against lone adatoms": "all 3 methods agree"}, "forms_not_found": {"heaped": "The potentials' search gave no heaped structure, so DFT tried none."}, "structures_in_PBEsol": {"surface_cell_ang": [[11.91, 0.0], [-5.95, 8.42]], "flat": {"shape": "a line", "raised_atoms": 0, "distances_between_neighbours_ang": [3.05], "each_atom's_nearest_in_the_slab_ang": ["Ru 2.39, Ru 2.40", "Ru 2.39, Ru 2.40"], "heights_over_the_clean_slab's_highest_atom_but_H_ang": [1.89, 1.89], "largest_move_of_a_slab_atom_but_H_ang": 0.08, "bader_charge_e": 0.64, "atoms'_Hirshfeld_moments_muB": [4.1, 4.1], "moment_of_the_cell_muB": 8.1, "work_function_eV": 4.06, "binding_within_the_cluster_lifted_off_and_frozen_eV": 0.7, "binding_of_that_frozen_cluster_to_the_slab_eV": 7.19, "distance_to_its_periodic_image_ang": 8.9, "atoms_from_its_middle_ang": ["Mn 1.53 0.00 0.00", "Mn -1.53 0.00 0.00"], "nearest_slab_atoms_ang": ["Ru 0.00 0.00 -1.84", "Ru -3.00 0.00 -1.90", "Ru 3.00 0.00 -1.90", "Al -1.50 2.13 -1.88", "Al -1.50 -2.13 -1.88", "Al 1.50 -2.13 -1.88", "Al 1.50 2.13 -1.88"]}}, "lone_adatom": {"binding_against_the_free_atom_eV": {"PBEsol": 3.89, "r²SCAN+rVV10": 3.49, "RPBE": 2.96}, "in_PBEsol": {"each_atom's_nearest_in_the_slab_ang": ["Ru 2.37, Ru 2.37"], "heights_over_the_clean_slab's_highest_atom_but_H_ang": [1.83], "largest_move_of_a_slab_atom_but_H_ang": 0.04, "bader_charge_e": 0.31, "atoms'_Hirshfeld_moments_muB": [3.9], "moment_of_the_cell_muB": 3.5, "work_function_eV": 4.34}}, "free_atom's_unpaired_electrons": {"PBEsol": 5.0, "r²SCAN+rVV10": 5.0, "RPBE": 5.0}, "clean_slab_in_PBEsol": {"work_function_eV": 4.78}, "notes_on_the_results": {"doubts": ["The program questioned the state or energy of the lone adatom in r²SCAN+rVV10 (lower_energy_magnetic_state), the flat cluster in r²SCAN+rVV10 (lower_energy_magnetic_state) and the clean slab in r²SCAN+rVV10 (lower_energy_magnetic_state).", "The clean slab is magnetic in r²SCAN+rVV10, which may be an artefact, and the energies there include whatever of that magnetism the metal quenches."]}, "run_times": ["relaxations with a learned potential, and not DFT, 5 runs (65 to 66 atoms): 1 to 10 s each on one shared H100.", "search for a cluster's structures on the learned potential PET-MAD-S v1.6.0, 2 runs (65 to 66 atoms): 146 to 250 s each on 8 vCPUs (AMD EPYC).", "search for a cluster's structures on the learned potential PET-OMat-S v1.0.0, 2 runs (65 to 66 atoms): 69 to 244 s each on 8 vCPUs (AMD EPYC).", "PBEsol points of a first look at a cluster, in the DFT code, 7 runs (65 to 66 atoms): 10 to 12 s each on one H100.", "PBEsol points of a first look at a cluster (first steps chosen on PET-MAD-S v1.6.0, corrected to them), in the DFT code, 5 runs (65 to 66 atoms): 18 to 27 s each on one H100.", "PBEsol points of a first look at a cluster (first steps chosen on PET-OMat-S v1.0.0, corrected to them), in the DFT code, 4 runs (65 to 66 atoms): 16 to 24 s each on one H100.", "PBEsol points that relax a cluster (first steps chosen on PET-MAD-S v1.6.0, corrected to them), in the DFT code, 3 runs (65 to 66 atoms): 20 to 23 s each on one H100.", "PBEsol points that relax a cluster, with the search for lower states (first steps chosen on PET-OMat-S v1.0.0, corrected to them), in the DFT code (66 atoms): 64 s on one H100.", "r²SCAN+rVV10 points that relax a cluster, with the search for lower states (first steps chosen on PET-OMat-S v1.0.0, corrected to them), in the DFT code (66 atoms): 55 s on one H100.", "RPBE points that relax a cluster, with the search for lower states (first steps chosen on PET-OMat-S v1.0.0, corrected to them), in the DFT code (66 atoms): 28 s on one H100.", "PBEsol single points of a cluster lifted off its slab, with the search for lower states, in the DFT code (2 atoms): 9 s on one H100.", "r²SCAN+rVV10 relaxation of a clean slab (64 atoms): 774 s on 16 vCPUs (AMD EPYC).", "PBEsol relaxation of a clean slab, 2 runs (64 atoms): 38 to 125 s each on 16 vCPUs (AMD EPYC).", "test of whether clusters break a slab's bonds, on the learned potential PET-MAD-S v1.6.0 (68 atoms): 69 s on 4 vCPUs (Intel Xeon).", "test of whether clusters break a slab's bonds, on the learned potential PET-OMat-S v1.0.0 (68 atoms): 49 s on 4 vCPUs (Intel Xeon).", "drawing of a cluster's random starts, 14 runs (65 to 70 atoms): 2 to 4 s each on 4 vCPUs (AMD EPYC, Intel Xeon).", "PBEsol points that relax a cluster, with the search for lower states (first steps chosen on PET-MAD-S v1.6.0, corrected to them), in the DFT code (65 atoms): 23 s on one H100.", "r²SCAN+rVV10 points that relax a cluster, with the search for lower states (first steps chosen on PET-MAD-S v1.6.0, corrected to them), in the DFT code (65 atoms): 42 s on one H100.", "RPBE relaxation of a clean slab, 2 runs (64 atoms): 53 to 185 s each on 16 vCPUs (AMD EPYC, Intel Xeon).", "RPBE points that relax a cluster, with the search for lower states (first steps chosen on PET-MAD-S v1.6.0, corrected to them), in the DFT code (65 atoms): 37 s on one H100.", "PBEsol single point of a clean slab, with the search for lower states, in the DFT code (64 atoms): 132 s on 16 vCPUs (AMD EPYC).", "PBEsol states of a free atom in the DFT code (1 atoms): 10 s on 8 vCPUs (AMD EPYC).", "r²SCAN+rVV10 single point of a clean slab, with the search for lower states, in the DFT code (64 atoms): 386 s on 16 vCPUs (AMD EPYC).", "r²SCAN+rVV10 states of a free atom in the DFT code (1 atoms): 39 s on 8 vCPUs (AMD EPYC).", "RPBE single point of a clean slab, with the search for lower states, in the DFT code (64 atoms): 166 s on 16 vCPUs (Intel Xeon).", "RPBE states of a free atom in the DFT code (1 atoms): 13 s on 8 vCPUs (AMD EPYC)."]}